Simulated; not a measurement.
{"material": "amorphous Si₆₁La₂₂Y₁₇ oxynitride with 37% N", "family": "silicate, aluminate and oxynitride glasses", "design": {"Al": 0, "Mg": 0, "Sr": 0, "La": 22, "Y": 17, "Sc": 0, "Ta": 0, "Ti": 0, "nitrogen": 37}, "nominal_atomic_percent": {"Si": 24.18, "La": 8.72, "Y": 6.74, "O": 38.03, "N": 22.34}, "method": "One small cell of this glass, which a learned potential quenched from the melt. r²SCAN in the DFT code relaxed the atoms without spin, in a cell whose volume the potential had set, and HSE06 was run on the result. A gap lies between a cell's highest filled and lowest empty levels at Γ, so tail and defect states count. The formation energy is from the elements' crystals and O₂ and N₂ molecules, with no correction. The quench is many orders of magnitude faster than any real melt's, and the glass has no hydrogen or pores, so a deposited film may be denser or lighter. This composition may crystallise, unmix or lose nitrogen when it is really melted.", "check_against_measurements": "None of these values has been checked against measurements.", "atoms_in_the_cell": {"La": 7, "N": 18, "O": 31, "Si": 20, "Y": 5}, "shows_crystalline_order": false, "formation_energy_ev_per_atom": -2.536, "r2scan_gap_ev": 3.329, "hse06_gap_ev": 4.285, "relaxation": {"converged": true, "steps": 5, "energy_change_ev": -0.108, "largest_force_left_ev_per_angstrom": 0.066}, "structure_from_the_learned_potential": {"cubic_cell_side_angstrom": 10.311, "positions_angstrom": {"La": [[5.422, 2.695, 6.472], [4.722, 9.649, 8.855], [4.794, 0.559, 2.981], [9.816, 6.584, 1.305], [4.211, 7.151, 5.454], [9.448, 1.713, 5.494], [8.204, 2.959, 9.301]], "N": [[9.87, 10.306, 9.002], [1.728, 1.42, 4.643], [1.831, 5.393, 1.601], [1.965, 0.729, 7.389], [3.911, 6.095, 3.212], [4.083, 2.13, 8.757], [2.398, 0.034, 2.321], [7.137, 9.423, 8.199], [3.154, 3.011, 6.346], [0.459, 8.776, 1.024], [0.756, 2.314, 2.083], [8.522, 8.055, 10.217], [0.595, 3.83, 5.618], [3.294, 7.927, 1.152], [1.256, 6.338, 4.187], [1.242, 6.015, 7.108], [8.354, 2.421, 2.776], [1.411, 3.357, 8.475]], "O": [[1.695, 6.624, 9.686], [8.663, 0.336, 1.031], [7.605, 3.407, 5.208], [1.17, 8.476, 7.892], [2.618, 3.939, 3.78], [9.353, 9.719, 6.381], [5.189, 0.639, 0.441], [9.604, 4.001, 0.721], [2.268, 9.901, 9.813], [7.063, 4.849, 2.934], [5.956, 6.908, 2.018], [6.023, 3.23, 0.276], [7.158, 0.152, 3.347], [5.735, 7.755, 9.659], [4.211, 0.457, 5.691], [5.648, 2.831, 3.579], [3.977, 5.401, 0.119], [3.726, 2.688, 1.178], [9.791, 4.534, 3.264], [3.58, 7.378, 7.963], [9.342, 4.333, 7.71], [6.632, 3.927, 8.036], [4.653, 8.639, 3.513], [8.159, 1.447, 7.412], [5.157, 5.381, 6.544], [8.46, 7.175, 2.947], [2.17, 9.068, 5.441], [6.506, 6.724, 4.734], [9.29, 6.091, 5.398], [9.918, 0.32, 3.412], [7.362, 6.605, 8.205]], "Si": [[9.451, 9.426, 0.187], [4.782, 2.169, 10.307], [8.462, 0.667, 2.609], [0.091, 5.199, 4.638], [2.057, 9.254, 1.102], [2.638, 2.356, 7.826], [2.335, 5.5, 3.227], [8.563, 10.176, 7.764], [7.042, 6.546, 3.244], [7.285, 7.98, 9.104], [1.984, 7.042, 8.14], [4.444, 7.501, 2.41], [1.191, 0.967, 3.0], [1.195, 9.998, 8.533], [2.092, 3.092, 5.078], [7.193, 3.347, 3.635], [2.751, 6.384, 0.587], [0.631, 4.444, 7.357], [2.579, 0.297, 5.76], [9.729, 3.288, 2.193]], "Y": [[7.543, 5.398, 6.456], [0.318, 7.893, 5.745], [4.943, 4.401, 1.988], [1.782, 3.431, 0.408], [5.309, 5.726, 8.685]]}}, "structure_relaxed_by_dft": {"cubic_cell_side_angstrom": 10.311, "positions_angstrom": {"La": [[5.408, 2.689, 6.477], [4.688, 9.626, 8.941], [4.795, 0.567, 3.013], [9.817, 6.561, 1.289], [4.214, 7.139, 5.463], [9.433, 1.69, 5.457], [8.232, 2.951, 9.282]], "N": [[9.872, 10.28, 9.011], [1.727, 1.413, 4.642], [1.84, 5.388, 1.609], [2.015, 0.706, 7.401], [3.902, 6.115, 3.223], [4.081, 2.145, 8.764], [2.407, 0.041, 2.325], [7.147, 9.429, 8.193], [3.137, 3.017, 6.353], [0.458, 8.771, 1.05], [0.762, 2.326, 2.107], [8.534, 8.017, 10.187], [0.586, 3.826, 5.62], [3.289, 7.941, 1.161], [1.262, 6.32, 4.215], [1.227, 6.009, 7.128], [8.357, 2.424, 2.741], [1.379, 3.339, 8.47]], "O": [[1.691, 6.61, 9.698], [8.624, 0.284, 1.034], [7.59, 3.401, 5.171], [1.189, 8.473, 7.904], [2.626, 3.935, 3.786], [9.392, 9.716, 6.389], [5.21, 0.689, 0.466], [9.621, 4.001, 0.713], [2.264, 9.927, 9.833], [7.063, 4.859, 2.906], [5.949, 6.921, 2.014], [6.023, 3.264, 0.258], [7.182, 0.19, 3.42], [5.745, 7.756, 9.664], [4.206, 0.476, 5.628], [5.651, 2.841, 3.534], [3.994, 5.442, 0.13], [3.729, 2.722, 1.18], [9.782, 4.554, 3.252], [3.582, 7.347, 7.969], [9.319, 4.361, 7.712], [6.642, 3.901, 8.022], [4.667, 8.653, 3.513], [8.189, 1.445, 7.394], [5.146, 5.338, 6.532], [8.449, 7.209, 2.934], [2.184, 9.055, 5.43], [6.507, 6.707, 4.736], [9.281, 6.094, 5.397], [9.921, 0.323, 3.39], [7.318, 6.619, 8.166]], "Si": [[9.451, 9.391, 0.194], [4.779, 2.203, 0.002], [8.451, 0.66, 2.599], [0.073, 5.201, 4.642], [2.045, 9.263, 1.116], [2.633, 2.353, 7.834], [2.332, 5.499, 3.237], [8.58, 10.175, 7.76], [7.048, 6.573, 3.235], [7.284, 7.983, 9.092], [1.983, 7.037, 8.156], [4.442, 7.517, 2.416], [1.192, 0.96, 3.004], [1.201, 9.999, 8.539], [2.086, 3.085, 5.077], [7.194, 3.353, 3.598], [2.755, 6.392, 0.594], [0.611, 4.434, 7.354], [2.585, 0.28, 5.761], [9.732, 3.298, 2.191]], "Y": [[7.534, 5.379, 6.448], [0.338, 7.887, 5.753], [4.944, 4.418, 1.985], [1.772, 3.423, 0.42], [5.302, 5.7, 8.672]]}}, "run_times": ["a learned potential's quench at 7 K/ps in LAMMPS, 4 melts to a run, 4 runs (399 to 401 atoms): 3,710 to 4,178 s each on 4 vCPUs (AMD EPYC).", "a learned potential's quench of 6 small cells in LAMMPS (81 atoms): 201 s on 4 vCPUs (AMD EPYC).", "r²SCAN relaxation, 6 runs (78 to 83 atoms): 38 to 90 s each on 16 vCPUs (Intel Xeon).", "r²SCAN single point, 6 runs (78 to 83 atoms): 6 to 16 s each on 16 vCPUs (AMD EPYC, Intel Xeon).", "HSE06 single point, 6 runs (78 to 83 atoms): 20 to 38 s each on 16 vCPUs (Intel Xeon)."]}